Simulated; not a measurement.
{"series": "Adsorption of WF6 on NHx-ended nitrides", "what_changes": "the nitride", "about": "These values are gathered from the members' own records, and the series may have further members that aren't given here. A pair of members is compared in the methods that have both. The methods disagree on it if two put it in opposite orders, each by more than any stated margin, and it's otherwise too close to tell if one is within that margin. Signs are counted likewise. A percentage is null where the mean size is within the margin. Agreement between methods doesn't show that they're right.", "quantities": [{"quantity": "adsorption energy, in eV", "methods_and_checks": ["Plane-wave PAW DFT, with one adsorbate in a periodic slab's cell. A learned potential proposed the poses, r²SCAN+rVV10 relaxed the best, and the other functionals took its lowest structure, which they relaxed again on metals and left as it was elsewhere, so another form may be lower in them. Each value is for the lowest structure found in which the adsorbate stays whole, counted from the clean slab and the free adsorbate, and is negative for binding. A member that reacted in every start, or in effect in its lowest structure, is missing. Reactions weren't searched for and no barrier was calculated, so a member with no remark on a lower product may be only metastable too. Members can also differ in their cell, as each one's coverage shows, and unlike surfaces in their slab's thickness and in how fully they're ended."], "members": [{"member": "AlN(0001), with NH₂ on three in four of the top Al atoms and NH₃ on the rest", "note": "1.0 per nm²; W bonded to the surface's N at 1.82 Å, hydrogen-bonded, with 2 N–H bonds of the slab opened; its class is unchecked against measurements", "r²SCAN+rVV10": -1.22, "rev-vdW-DF2": -0.87, "RPBE-D3": -0.79, "HSE06-D3": -1.27, "ωB97M-V": -1.14}, {"member": "β-Si₃N₄(0001) with 6.0 NH₂ and 6.0 NH per nm²", "note": "0.7 per nm²; W bonded to the surface's N at 2.21 Å, hydrogen-bonded; its class is unchecked against measurements", "r²SCAN+rVV10": -1.04, "rev-vdW-DF2": -0.77, "RPBE-D3": -0.74, "HSE06-D3": -1.05, "ωB97M-V": -1.01}, {"member": "TiN(111), with a full layer of NH in the places of the next N", "note": "1.1 per nm²; no bond to the surface; its class is unchecked against measurements", "r²SCAN+rVV10": -1.23, "rev-vdW-DF2": -1.0, "vdW-DF2": -1.22}, {"member": "GaN(0001), with NH₂ on three in four of the top Ga atoms and NH₃ on the rest", "note": "1.0 per nm²; no bond to the surface; its class is unchecked against measurements; its own record has a doubt", "r²SCAN+rVV10": -0.33, "rev-vdW-DF2": -0.23, "RPBE-D3": -0.3, "HSE06-D3": -0.34}, {"member": "θ-TaN(0001), with a full layer of NH in the places of the next N", "note": "1.1 per nm²; no bond to the surface; counted from a magnetic state of the clean slab, 0.07 eV below its first in r²SCAN+rVV10; its class is unchecked against measurements; its own record has a doubt", "r²SCAN+rVV10": -1.0, "rev-vdW-DF2": -0.82, "vdW-DF2": -0.99}], "agreement": {"margin": 0.05, "all methods": {"on_each_member's_sign": {"agree": 5, "disagree": 0}, "on_each_pair's_order": {"agree": 6, "disagree": 0, "too_close_to_tell": 4}}, "rev-vdW-DF2 against r²SCAN+rVV10": {"on_each_member's_sign": {"agree": 5, "disagree": 0}, "on_each_pair's_order": {"agree": 7, "disagree": 0, "too_close_to_tell": 3}, "mean_difference": 0.226, "mean_absolute_difference_as_percent_of_the_mean_size": 23.4, "mean_absolute_difference_in_changes_between_members_as_percent_of_their_mean_size": 29.2}, "RPBE-D3 against r²SCAN+rVV10": {"on_each_member's_sign": {"agree": 3, "disagree": 0}, "on_each_pair's_order": {"agree": 2, "disagree": 0, "too_close_to_tell": 1}, "mean_difference": 0.253, "mean_absolute_difference_as_percent_of_the_mean_size": 29.3, "mean_absolute_difference_in_changes_between_members_as_percent_of_their_mean_size": 44.9}, "HSE06-D3 against r²SCAN+rVV10": {"on_each_member's_sign": {"agree": 3, "disagree": 0}, "on_each_pair's_order": {"agree": 3, "disagree": 0}, "mean_difference": -0.0233, "mean_absolute_difference_as_percent_of_the_mean_size": 2.7, "mean_absolute_difference_in_changes_between_members_as_percent_of_their_mean_size": 4.5}, "ωB97M-V against r²SCAN+rVV10": {"on_each_member's_sign": {"agree": 2, "disagree": 0}, "on_each_pair's_order": {"agree": 1, "disagree": 0}, "mean_difference": 0.055, "mean_absolute_difference_as_percent_of_the_mean_size": 4.9, "mean_absolute_difference_in_changes_between_members_as_percent_of_their_mean_size": 27.8}, "vdW-DF2 against r²SCAN+rVV10": {"on_each_member's_sign": {"agree": 2, "disagree": 0}, "on_each_pair's_order": {"agree": 1, "disagree": 0}, "mean_difference": 0.01, "mean_absolute_difference_as_percent_of_the_mean_size": 0.9, "mean_absolute_difference_in_changes_between_members_as_percent_of_their_mean_size": 0.0}}}]}